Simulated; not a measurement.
{"material": "P-6m2 LiPd(10-10) on Ia-3 Ho₂O₃(110)", "family": "metals on semiconductors and insulators", "design": {"substrate": "Ho2O3", "film": "LiPd", "fit": 1}, "method": "One abrupt interface between two stoichiometric slabs in vacuum, at 0 K, with the film strained to the substrate. Indices are on the axes of each space group's standard setting. Each crystal was relaxed beforehand in r²SCAN+rVV10 in VASP. The learned potential PET-MAD ranked its faces and endings, and with D3 chose the arrangement, and but for magnetic metals and some other magnets set the film's thinning and inner displacements and each slab's far face, which DFT holds as they are. r²SCAN+rVV10 in our DFT code (PAW, 480 eV, dipole correction) relaxed up to 6 Å on each side of the interface, and the same atoms of each slab alone, for up to three pairs of endings. The values are those of the pair with the highest work of separation less the cost of its two cuts, which is the potential's less what the bare slabs gain in DFT. Band edges are those of the unstrained bulk crystals in HSE06, plus any spin–orbit shift from r²SCAN in VASP, lined up by the atoms' potentials in each slab's middle, and followed to the interface along any field there.", "check_against_measurements": {"summary": "The barriers were compared with published measurements on 249 pairs, whatever face was measured and with a pair's two barriers related by its measured gap, and were 0.45 eV off for electrons and 0.53 for holes (root mean square), with the largest misses on wide gaps. Their differences between two substrates under one metal beat predicting none, though for electrons only narrowly without the gaps of over 5 eV, but those between two metals on one substrate didn't: they were 0.44 eV off against 0.38, though 70% of those measured at 0.2 eV or more had the right sign. The works were compared with those of 62 pairs, mostly from liquid drops on ceramics or glass and then raised by 28% (the median by which the solid metals' calculated surface energies exceed their liquids' measured surface tensions), and were 0.76 J/m² too high on average, most of all on nitrides, SiC and diamond, and their differences were worse than predicting none (1.04 against 0.54 J/m²). The dipole is unchecked. Where two metals' barriers were calculated to differ by 0.65 eV or more, the measured difference was typically a third of that, so a ranking of metals is the calculation's, and may not hold in real contacts. The 25 electron barriers that were calculated at 0.6 eV or less, with 1.5 eV or more for holes, were 0.5 eV too low on average. About a fifth of the library was added after this comparison: most of its magnets, ordered alloys and semimetals, every crystal of over 24 atoms, and those with Pr, Nd or a noble gas. Eleven electron barriers with those metals, seven of them Cr's, were then 0.77 eV off, or 0.43 without Cr on BN, which was 2.2 eV too low. Three more were stopped unfinished.", "properties": {"electron barrier": {"bar": "missed, with an error in a change of substrate of 0.63 eV, against a bar of 0.40 and 1.31 for predicting no change", "least_change_taken_as_resolved": "0.65 eV"}, "hole barrier": {"bar": "missed, with an error in a change of substrate of 0.80 eV, against a bar of 0.40 and 1.71 for predicting no change", "least_change_taken_as_resolved": "0.8 eV"}}, "failed": {"a barrier's change between two metals on one substrate": "an error of 0.44 eV, against a bar of 0.40 and 0.38 for predicting no change", "work of separation": "an error in a change of 1.04 J/m², against a bar of 0.45 and 0.54 for predicting no change"}}, "known_limit": "Against measurements of liquid metals on crystals with a gap, this method's works of separation did worse than predicting no change. They are those of ideal, clean faces, and can be many times the measured ones, above all on diamond, SiC and nitrides. Where our DFT code holds a lanthanide's 4f shell in the core, it uses pslibrary's PAW files with an added f projector. That projector was set by agreement with VASP, so a repeat in VASP isn't wholly independent.", "warnings": ["The 4f electrons of Ho are held in the core, as for a trivalent atom, by pslibrary's PAW files with an added f projector that was set by agreement with VASP.", "Only those faces of Ho₂O₃ that have small cells were tried, so it may have one of lower energy.", "Nothing tests how far the two crystals would react in time, or whether this interface could be grown. Other faces, endings or oxygen contents can give very different values."], "caution": "Some of these results are doubtful; see the notes after them.", "substrate": {"formula": "Ho2O3", "space_group": "Ia-3", "lattice_lengths_A": [10.5, 10.5, 10.5], "face": "(110)", "cells_in_the_ending": 1, "outer_planes_before_relaxing": "Ho₃O₃, HoO₃ at 0.4 Å, HoO₃ at 1.9 Å, Ho₃O₂ at 2.2 Å", "on_the_relaxed_bare_face": "each element's outermost atom lies at a depth of 0.0 Å for O and 0.1 Å for Ho", "hse06_gap_eV": 5.54, "r2scan_rvv10_gap_without_spin_orbit_coupling_eV": 4.48, "spin_orbit_coupling_included": true, "bare_ionisation_energy_eV": 5.9, "bare_electron_affinity_eV": 0.37}, "film": {"formula": "LiPd", "space_group": "P-6m2", "lattice_lengths_A": [2.76, 2.76, 4.127], "face": "(10-10)", "cells_in_the_ending": 1, "outer_planes_before_relaxing": "Pd, Li at 0.8 Å, Pd at 2.4 Å", "on_the_relaxed_bare_face": "each element's outermost atom lies at a depth of 0.0 Å for Li and 1.6 Å for Pd", "note": "The lattice lengths are the unstrained crystal's, and the bare levels the strained film's.", "bare_work_function_eV": 3.82}, "fit": "14 cells of LiPd(10-10) on 2 of Ho₂O₃(110), with [1-211] along [1-1-1], in 155.9 Å² and 340 atoms; the film is strained by +0.9% and −3.1% in the plane and +1.6% along its normal", "values": {"electron_barrier_eV": 2.02, "hole_barrier_eV": 3.51, "work_of_separation_J_per_m2": 1.59, "shortest_distance_across_A": 1.78, "interface_dipole_eV": 1.43}, "standard_errors": {"work_of_separation_J_per_m2": 0.02, "electron_barrier_eV": 0.06, "hole_barrier_eV": 0.06, "interface_dipole_eV": 0.17}, "definitions": {"electron_barrier_eV": "The substrate's conduction edge less the Fermi level.", "hole_barrier_eV": "The Fermi level less the substrate's valence edge.", "work_of_separation_J_per_m2": "The energy to part the interface into two relaxed slabs, with the film still strained.", "shortest_distance_across_A": "The shortest distance between an atom of the substrate and one of the film.", "interface_dipole_eV": "How far joining raises the film's levels against the substrate's, from where a common vacuum level puts them.", "standard_errors": "Rough allowances for tied endings, a field in a slab, charge in r²SCAN's bands or a semimetal's gap on the k-mesh. They aren't statistical, and leave out the method's own error."}, "search": ["the learned potential PET-MAD, with D3's dispersion, relaxed 32 placings of 2 pairs of endings, and has a work of separation of 1.74 J/m² for this one", "Ho₂O₃ ends, before relaxing and in one cell of its face, in Ho₃O₃, HoO₃ at 0.4 Å, HoO₃ at 1.9 Å, Ho₃O₂ at 2.2 Å", "LiPd ends, before relaxing and in one cell of its face, in Pd, Li at 0.8 Å, Pd at 2.4 Å", "the potential has no spin, and was given Y in place of Ho"], "other_endings": ["in the same DFT with Ho₂O₃ ending in HoO₃, Ho₃O₂ at 0.4 Å, O at 0.6 Å, Ho₃O₃ at 2.1 Å, which ranks 0.03 J/m² behind: electron barrier 2.15 eV, hole barrier 3.39 eV, dipole +1.10 eV and work of separation 1.56 J/m², with a bare ionisation energy of 6.11 eV for Ho₂O₃ and Li–O nearest across (its joined cell's furthest atom, of Li, moved 2.15 Å; less sure, for a rearranged joined cell, a rearranged bare slab and the start of a reaction or of mixing)", "another pair of endings ties with the first, in this ranking or in the potential's alone, so its values could have come first"], "bonding": "shortest distance across 1.78 Å (Li–O, the film's atom first); contacts within 1.17 times their covalent radii and 0.7 Å of both atoms' shortest: Li–O 5.1 per nm² at 1.78–2.02 Å, Pd–O 3.8 per nm² at 2.20–2.38 Å, Pd–Ho 6.4 per nm² at 2.82–3.15 Å, Li–Ho 3.8 per nm² at 3.07–3.49 Å", "structure": {"cell_A": [[9.093, 0.0, 0.0], [3.031, 17.146, 0.0], [0.0, 0.0, 43.2]], "symbols": "O Ho O O Ho Ho O O Ho O Ho O O O Ho Ho O O O Ho O Ho O O Ho Ho O O Ho O Ho O O O Ho Ho O O O Ho O Ho O O Ho Ho O O Ho O Ho O O O Ho Ho O O O Ho O Ho O O Ho Ho O O Ho O Ho O O O Ho Ho O O O Ho O Ho O O Ho Ho O O Ho O Ho O O O Ho Ho O O O Ho O Ho O O Ho Ho O O Ho O Ho O O O Ho Ho O O O Ho O Ho O O Ho Ho O O Ho O Ho O O O Ho Ho O O O Ho O Ho O O Ho Ho O O Ho O Ho O O O Ho Ho O O O Ho O Ho O O Ho Ho O O Ho O Ho O O O Ho Ho O O O Ho O Ho O O Ho Ho O O Ho O Ho O O O Ho Ho O O O Ho Li Pd Li Pd Li Pd Li Pd Li Pd Li Pd Li Pd Li Pd Li Pd Li Pd Li Pd Li Pd Li Pd Li Pd Li Pd Li Pd Li Pd Li Pd Li Pd Li Pd Li Pd Li Pd Li Pd Li Pd Li Pd Li Pd Li Pd Li Pd Li Pd Li Pd Li Pd Li Pd Li Pd Li Pd Li Pd Li Pd Li Pd Li Pd Li Pd Li Pd Li Pd Li Pd Li Pd Li Pd Li Pd Li Pd Li Pd Li Pd Li Pd Li Pd Li Pd Li Pd Li Pd Li Pd Li Pd Li Pd Li Pd Li Pd Li Pd Li Pd Li Pd Li Pd Li Pd Li Pd Li Pd Li Pd Li Pd Li Pd Li Pd Li Pd", "substrate_atoms": 200, "positions_from_the_learned_potential_A": [[0.84, 4.23, 6.66], [4.29, 0.21, 6.84], [3.81, 2.33, 6.72], [6.61, 5.89, 6.87], [1.52, 2.2, 7.02], [4.58, 6.48, 7.06], [2.43, 6.91, 6.91], [8.42, 1.92, 7.23], [7.85, 4.13, 7.21], [2.26, 0.01, 7.27], [1.71, 5.3, 8.38], [5.21, 7.76, 8.63], [5.2, 0.79, 8.68], [4.01, 5.18, 8.66], [4.37, 2.97, 8.77], [7.4, 7.21, 8.7], [6.55, 3.36, 8.92], [2.05, 3.07, 8.95], [8.63, 5.35, 8.92], [7.42, 1.24, 9.03], [8.36, 8.48, 10.34], [4.34, 6.56, 10.46], [2.03, 6.37, 10.42], [8.63, 2.29, 10.61], [7.59, 4.3, 10.68], [7.57, 17.14, 10.69], [6.54, 6.29, 10.75], [4.03, 2.21, 10.91], [1.72, 2.02, 10.91], [6.8, 0.07, 11.01], [7.77, 7.36, 12.32], [6.53, 3.21, 12.4], [4.02, 5.54, 12.41], [8.62, 5.21, 12.48], [1.71, 5.64, 12.56], [7.77, 1.35, 12.56], [2.04, 3.44, 12.64], [9.94, 7.78, 12.72], [0.85, 0.8, 12.73], [4.35, 3.35, 12.8], [3.88, 8.57, 14.1], [7.38, 4.43, 14.18], [6.78, 6.67, 14.18], [3.75, 1.82, 14.33], [4.55, 6.43, 14.42], [1.52, 2.14, 14.42], [8.37, 2.46, 14.5], [2.31, 6.19, 14.65], [1.71, 8.43, 14.66], [5.21, 4.29, 14.74], [7.77, 0.93, 16.03], [2.18, 3.49, 16.11], [8.24, 5.08, 16.12], [0.99, 0.85, 16.2], [7.38, 7.22, 16.27], [4.35, 2.94, 16.27], [9.56, 7.65, 16.35], [5.07, 7.32, 16.43], [5.59, 1.08, 16.44], [1.32, 5.5, 16.51], [5.34, 4.2, 17.81], [1.32, 2.28, 17.89], [8.1, 2.1, 17.9], [2.56, 6.57, 18.04], [4.55, -0.0, 18.13], [7.58, 4.29, 18.13], [3.5, 2.0, 18.22], [7.05, 6.47, 18.36], [4.74, 6.29, 18.37], [9.82, 4.37, 18.45], [4.75, 3.07, 19.78], [9.56, 7.47, 19.84], [1.01, 1.26, 19.89], [5.59, 0.92, 19.95], [7.78, 1.36, 20.0], [1.7, 5.6, 20.02], [5.07, 7.72, 20.11], [6.93, 3.51, 20.2], [3.87, 5.07, 20.17], [7.37, 7.61, 20.24], [0.86, 4.26, 21.64], [4.37, 0.14, 21.69], [3.77, 2.39, 21.7], [6.79, 6.1, 21.81], [1.52, 2.13, 21.95], [4.53, 6.38, 21.89], [2.29, 6.7, 21.99], [8.36, 1.84, 22.15], [7.77, 4.14, 22.22], [2.2, 0.01, 22.25], [1.71, 5.16, 23.57], [5.23, 7.79, 23.49], [5.2, 0.77, 23.67], [3.99, 5.15, 23.75], [4.32, 2.9, 23.81], [7.38, 7.24, 23.7], [6.53, 3.28, 23.81], [2.04, 2.95, 23.99], [8.65, 5.48, 23.93], [7.33, 1.16, 23.96], [6.9, 12.8, 6.66], [10.36, 8.79, 6.84], [9.87, 10.91, 6.72], [3.58, 14.46, 6.87], [7.59, 10.77, 7.02], [10.64, 15.05, 7.06], [8.49, 15.49, 6.91], [5.39, 10.49, 7.23], [4.82, 12.7, 7.21], [8.32, 8.59, 7.27], [7.77, 13.87, 8.38], [11.27, 16.33, 8.63], [2.17, 9.36, 8.68], [10.07, 13.76, 8.66], [10.43, 11.54, 8.77], [4.37, 15.78, 8.7], [3.52, 11.93, 8.92], [8.12, 11.64, 8.95], [5.6, 13.92, 8.92], [4.39, 9.81, 9.03], [5.33, 17.05, 10.34], [10.4, 15.14, 10.46], [8.09, 14.94, 10.42], [5.6, 10.86, 10.61], [4.56, 12.87, 10.68], [10.6, 8.57, 10.69], [3.5, 14.86, 10.75], [10.09, 10.78, 10.91], [7.78, 10.59, 10.91], [3.77, 8.64, 11.01], [4.74, 15.94, 12.32], [3.5, 11.78, 12.4], [10.09, 14.11, 12.41], [5.59, 13.78, 12.48], [7.77, 14.21, 12.56], [4.74, 9.92, 12.56], [8.1, 12.01, 12.64], [6.91, 16.36, 12.72], [6.91, 9.37, 12.73], [10.41, 11.93, 12.8], [9.94, 17.14, 14.1], [4.35, 13.0, 14.18], [3.75, 15.24, 14.18], [9.82, 10.4, 14.33], [10.61, 15.0, 14.42], [7.58, 10.72, 14.42], [5.34, 11.04, 14.5], [8.37, 14.77, 14.65], [7.77, 17.01, 14.66], [11.28, 12.87, 14.74], [4.74, 9.51, 16.03], [8.24, 12.06, 16.11], [5.21, 13.65, 16.12], [7.05, 9.42, 16.2], [4.35, 15.8, 16.27], [10.41, 11.51, 16.27], [6.53, 16.22, 16.35], [11.13, 15.9, 16.43], [2.56, 9.65, 16.44], [7.38, 14.07, 16.51], [2.31, 12.78, 17.81], [7.38, 10.86, 17.89], [5.07, 10.67, 17.9], [8.62, 15.14, 18.04], [10.61, 8.57, 18.13], [4.55, 12.86, 18.13], [9.56, 10.58, 18.22], [4.02, 15.05, 18.36], [10.81, 14.86, 18.37], [6.78, 12.94, 18.45], [10.81, 11.67, 19.76], [6.54, 16.08, 19.87], [7.05, 9.82, 19.88], [2.57, 9.51, 19.9], [4.74, 9.94, 20.02], [7.76, 14.21, 20.0], [11.15, 16.3, 20.08], [3.9, 12.11, 20.23], [9.93, 13.67, 20.16], [4.36, 16.22, 20.24], [6.92, 12.87, 21.63], [10.44, 8.68, 21.57], [9.81, 10.92, 21.62], [3.76, 14.75, 21.88], [7.58, 10.72, 21.87], [10.59, 15.02, 21.86], [8.37, 15.32, 21.97], [5.35, 10.52, 22.15], [4.72, 12.75, 22.26], [8.26, 8.58, 22.26], [7.82, 13.74, 23.49], [11.23, 16.22, 23.75], [2.33, 9.39, 23.39], [10.06, 13.54, 23.4], [10.44, 11.44, 23.7], [4.36, 15.87, 23.73], [3.54, 11.89, 23.97], [8.12, 11.52, 23.94], [5.67, 14.14, 23.89], [4.36, 9.77, 23.94], [8.5, 10.12, 36.54], [10.66, 11.34, 35.54], [9.7, 9.5, 34.05], [9.47, 11.95, 33.15], [8.5, 10.11, 31.61], [10.67, 11.36, 30.74], [9.68, 9.44, 28.81], [9.52, 12.0, 28.4], [1.6, 8.46, 24.71], [10.23, 10.35, 26.4], [10.44, 13.79, 36.54], [3.52, 15.02, 35.54], [2.55, 13.18, 34.05], [11.42, 15.63, 33.15], [10.45, 13.79, 31.61], [3.51, 15.0, 30.78], [2.57, 13.28, 28.39], [11.46, 15.75, 28.49], [3.56, 12.28, 25.81], [3.58, 14.96, 26.29], [6.12, 11.34, 36.54], [8.28, 12.57, 35.54], [7.31, 10.73, 34.05], [7.09, 13.18, 33.15], [6.12, 11.34, 31.61], [8.29, 12.57, 30.76], [7.41, 10.71, 29.05], [7.14, 13.19, 28.35], [7.94, 10.09, 25.07], [8.29, 12.26, 26.09], [8.06, 15.02, 36.54], [10.23, 16.24, 35.54], [9.26, 14.4, 34.05], [9.04, 16.85, 33.15], [8.07, 15.01, 31.61], [10.21, 16.27, 30.78], [9.4, 14.38, 29.21], [9.0, 16.84, 28.32], [10.81, 14.52, 24.67], [10.4, 16.35, 26.11], [6.98, 1.54, 36.54], [9.15, 2.77, 35.54], [8.18, 0.93, 34.05], [7.96, 3.38, 33.15], [6.99, 1.54, 31.61], [9.15, 2.77, 30.74], [8.19, 0.97, 29.2], [7.94, 3.38, 28.29], [0.45, 0.31, 26.75], [9.06, 2.66, 25.95], [8.93, 5.22, 36.54], [2.0, 6.44, 35.54], [1.04, 4.6, 34.05], [9.91, 7.06, 33.15], [8.94, 5.22, 31.61], [2.01, 6.43, 30.77], [0.96, 4.56, 29.13], [9.79, 6.91, 28.45], [2.02, 3.98, 26.69], [2.0, 6.59, 26.2], [1.78, 8.89, 36.54], [3.95, 10.12, 35.54], [2.98, 8.28, 34.05], [2.76, 10.73, 33.15], [1.79, 8.89, 31.61], [3.94, 10.11, 30.79], [2.86, 8.25, 28.99], [2.82, 10.79, 28.41], [4.24, 6.88, 24.72], [3.42, 8.87, 26.57], [3.73, 12.57, 36.54], [5.9, 13.79, 35.54], [4.93, 11.95, 34.05], [4.71, 14.4, 33.15], [3.74, 12.56, 31.61], [5.94, 13.8, 30.79], [4.89, 12.04, 29.17], [4.83, 14.44, 28.47], [6.06, 11.27, 26.77], [5.97, 13.79, 26.01], [5.68, 16.24, 36.54], [4.82, 0.32, 35.54], [6.88, 15.63, 34.05], [3.63, 0.93, 33.15], [5.69, 16.24, 31.61], [4.79, 0.32, 30.72], [6.97, 15.59, 29.18], [3.59, 0.87, 28.25], [8.45, 14.77, 26.73], [4.9, 0.38, 25.84], [4.6, 2.77, 36.54], [6.77, 3.99, 35.54], [5.8, 2.16, 34.05], [5.58, 4.61, 33.15], [4.61, 2.77, 31.61], [6.77, 3.97, 30.73], [5.76, 2.12, 29.23], [5.52, 4.5, 28.35], [6.96, 1.52, 26.95], [6.6, 3.74, 25.92], [6.55, 6.44, 36.54], [8.71, 7.67, 35.54], [7.75, 5.83, 34.05], [7.53, 8.28, 33.15], [6.55, 6.44, 31.61], [8.71, 7.66, 30.78], [7.66, 5.77, 29.12], [7.42, 8.19, 28.47], [8.72, 5.33, 25.82], [8.75, 8.0, 26.23], [0.27, 0.32, 36.54], [2.44, 1.54, 35.54], [4.5, 16.85, 34.05], [1.25, 2.16, 33.15], [0.28, 0.32, 31.61], [2.44, 1.54, 30.73], [4.55, 16.84, 29.2], [1.23, 2.12, 28.34], [5.95, 16.18, 26.7], [2.43, 1.61, 25.86], [2.22, 3.99, 36.54], [4.38, 5.22, 35.54], [3.42, 3.38, 34.05], [3.2, 5.83, 33.15], [2.22, 3.99, 31.61], [4.4, 5.19, 30.76], [3.35, 3.34, 29.17], [3.16, 5.73, 28.42], [4.54, 2.65, 26.88], [4.19, 4.98, 26.06], [4.17, 7.67, 36.54], [6.33, 8.89, 35.54], [5.37, 7.05, 34.05], [5.14, 9.5, 33.15], [4.17, 7.66, 31.61], [6.33, 8.9, 30.8], [5.2, 7.08, 29.08], [5.15, 9.57, 28.49], [6.29, 6.31, 26.79], [6.1, 8.69, 26.17]], "relaxed_positions_A": [[0.84, 4.23, 6.66], [4.29, 0.21, 6.84], [3.81, 2.33, 6.72], [6.61, 5.89, 6.87], [1.52, 2.2, 7.02], [4.58, 6.48, 7.06], [2.43, 6.91, 6.91], [8.42, 1.92, 7.23], [7.85, 4.13, 7.21], [2.26, 0.01, 7.27], [1.71, 5.3, 8.38], [5.21, 7.76, 8.63], [5.2, 0.79, 8.68], [4.01, 5.18, 8.66], [4.37, 2.97, 8.77], [7.4, 7.21, 8.7], [6.55, 3.36, 8.92], [2.05, 3.07, 8.95], [8.63, 5.35, 8.92], [7.42, 1.24, 9.03], [8.36, 8.48, 10.34], [4.34, 6.56, 10.46], [2.03, 6.37, 10.42], [8.63, 2.29, 10.61], [7.59, 4.3, 10.68], [7.57, 17.14, 10.69], [6.54, 6.29, 10.75], [4.03, 2.21, 10.91], [1.72, 2.02, 10.91], [6.8, 0.07, 11.01], [7.77, 7.36, 12.32], [6.53, 3.21, 12.4], [4.02, 5.54, 12.41], [8.62, 5.21, 12.48], [1.71, 5.64, 12.56], [7.77, 1.35, 12.56], [2.04, 3.44, 12.64], [9.94, 7.78, 12.72], [0.85, 0.8, 12.73], [4.35, 3.35, 12.8], [3.88, 8.57, 14.1], [7.38, 4.43, 14.18], [6.78, 6.67, 14.18], [3.75, 1.82, 14.33], [4.55, 6.43, 14.42], [1.52, 2.14, 14.42], [8.37, 2.46, 14.5], [2.31, 6.19, 14.65], [1.71, 8.43, 14.66], [5.21, 4.29, 14.74], [7.77, 0.93, 16.03], [2.18, 3.49, 16.11], [8.24, 5.08, 16.12], [0.99, 0.85, 16.2], [7.38, 7.22, 16.27], [4.35, 2.94, 16.27], [9.56, 7.65, 16.35], [5.07, 7.32, 16.43], [5.59, 1.08, 16.44], [1.32, 5.5, 16.51], [5.34, 4.2, 17.81], [1.32, 2.28, 17.89], [8.1, 2.1, 17.9], [2.56, 6.57, 18.04], [4.55, 0.0, 18.13], [7.58, 4.29, 18.13], [3.5, 2.0, 18.22], [7.05, 6.47, 18.36], [4.74, 6.29, 18.37], [9.82, 4.37, 18.45], [4.76, 3.07, 19.75], [9.55, 7.47, 19.8], [1.0, 1.26, 19.85], [5.6, 0.92, 19.92], [7.78, 1.37, 19.99], [1.71, 5.61, 19.99], [5.07, 7.73, 20.06], [6.93, 3.5, 20.16], [3.87, 5.07, 20.13], [7.36, 7.63, 20.21], [0.89, 4.26, 21.57], [4.36, 0.13, 21.64], [3.77, 2.38, 21.63], [6.79, 6.11, 21.75], [1.52, 2.14, 21.9], [4.54, 6.39, 21.83], [2.3, 6.72, 21.92], [8.38, 1.87, 22.1], [7.79, 4.16, 22.16], [2.19, 0.01, 22.2], [1.74, 5.18, 23.48], [5.24, 7.81, 23.38], [5.23, 0.8, 23.56], [4.01, 5.14, 23.63], [4.33, 2.91, 23.71], [7.38, 7.25, 23.61], [6.52, 3.29, 23.69], [2.08, 2.99, 23.88], [8.66, 5.5, 23.8], [7.33, 1.19, 23.88], [6.9, 12.8, 6.66], [10.36, 8.79, 6.84], [9.87, 10.91, 6.72], [3.58, 14.46, 6.87], [7.59, 10.77, 7.02], [10.64, 15.05, 7.06], [8.49, 15.49, 6.91], [5.39, 10.49, 7.23], [4.82, 12.7, 7.21], [8.32, 8.59, 7.27], [7.77, 13.87, 8.38], [11.27, 16.33, 8.63], [2.17, 9.36, 8.68], [10.07, 13.76, 8.66], [10.43, 11.54, 8.77], [4.37, 15.78, 8.7], [3.52, 11.93, 8.92], [8.12, 11.64, 8.95], [5.6, 13.92, 8.92], [4.39, 9.81, 9.03], [5.33, 17.05, 10.34], [10.4, 15.14, 10.46], [8.09, 14.94, 10.42], [5.6, 10.86, 10.61], [4.56, 12.87, 10.68], [10.6, 8.57, 10.69], [3.5, 14.86, 10.75], [10.09, 10.78, 10.91], [7.78, 10.59, 10.91], [3.77, 8.64, 11.01], [4.74, 15.94, 12.32], [3.5, 11.78, 12.4], [10.09, 14.11, 12.41], [5.59, 13.78, 12.48], [7.77, 14.21, 12.56], [4.74, 9.92, 12.56], [8.1, 12.01, 12.64], [6.91, 16.36, 12.72], [6.91, 9.37, 12.73], [10.41, 11.93, 12.8], [9.94, 17.14, 14.1], [4.35, 13.0, 14.18], [3.75, 15.24, 14.18], [9.82, 10.4, 14.33], [10.61, 15.0, 14.42], [7.58, 10.72, 14.42], [5.34, 11.04, 14.5], [8.37, 14.77, 14.65], [7.77, 17.01, 14.66], [11.28, 12.87, 14.74], [4.74, 9.51, 16.03], [8.24, 12.06, 16.11], [5.21, 13.65, 16.12], [7.05, 9.42, 16.2], [4.35, 15.8, 16.27], [10.41, 11.51, 16.27], [6.53, 16.22, 16.35], [11.13, 15.9, 16.43], [2.56, 9.65, 16.44], [7.38, 14.07, 16.51], [2.31, 12.78, 17.81], [7.38, 10.86, 17.89], [5.07, 10.67, 17.9], [8.62, 15.14, 18.04], [10.61, 8.57, 18.13], [4.55, 12.86, 18.13], [9.56, 10.58, 18.22], [4.02, 15.05, 18.36], [10.81, 14.86, 18.37], [6.78, 12.94, 18.45], [10.82, 11.67, 19.74], [6.53, 16.08, 19.83], [7.05, 9.81, 19.83], [2.58, 9.51, 19.86], [4.74, 9.94, 20.0], [7.77, 14.22, 19.98], [11.15, 16.31, 20.03], [3.89, 12.1, 20.18], [9.93, 13.67, 20.12], [4.35, 16.23, 20.21], [6.94, 12.85, 21.56], [10.43, 8.69, 21.51], [9.8, 10.92, 21.55], [3.75, 14.74, 21.8], [7.59, 10.72, 21.8], [10.57, 15.03, 21.81], [8.37, 15.32, 21.91], [5.36, 10.54, 22.08], [4.73, 12.75, 22.19], [8.26, 8.58, 22.19], [7.81, 13.72, 23.4], [11.22, 16.26, 23.6], [2.35, 9.41, 23.28], [10.07, 13.55, 23.33], [10.43, 11.44, 23.63], [4.33, 15.84, 23.64], [3.54, 11.89, 23.86], [8.13, 11.53, 23.82], [5.69, 14.15, 23.76], [4.35, 9.78, 23.85], [8.49, 10.12, 36.5], [10.66, 11.35, 35.51], [9.69, 9.51, 34.01], [9.47, 11.96, 33.11], [8.5, 10.12, 31.57], [10.67, 11.35, 30.69], [9.68, 9.45, 28.8], [9.51, 11.99, 28.36], [1.62, 8.49, 24.61], [10.2, 10.34, 26.34], [10.44, 13.79, 36.5], [3.52, 15.02, 35.51], [2.55, 13.18, 34.01], [11.42, 15.63, 33.11], [10.45, 13.79, 31.57], [3.53, 15.01, 30.73], [2.58, 13.26, 28.43], [11.46, 15.74, 28.44], [3.52, 12.31, 25.69], [3.58, 14.97, 26.22], [6.11, 11.34, 36.5], [8.28, 12.57, 35.51], [7.31, 10.73, 34.01], [7.09, 13.18, 33.11], [6.12, 11.34, 31.57], [8.29, 12.57, 30.7], [7.39, 10.72, 28.98], [7.14, 13.2, 28.29], [7.9, 10.15, 25.01], [8.32, 12.32, 26.03], [8.06, 15.02, 36.5], [10.23, 16.24, 35.51], [9.26, 14.41, 34.01], [9.04, 16.86, 33.11], [8.07, 15.02, 31.57], [10.22, 16.27, 30.73], [9.38, 14.38, 29.13], [9.01, 16.85, 28.3], [10.77, 14.57, 24.6], [10.42, 16.4, 26.07], [6.98, 1.55, 36.5], [9.15, 2.77, 35.51], [8.18, 0.93, 34.01], [7.96, 3.38, 33.11], [6.99, 1.54, 31.57], [9.15, 2.77, 30.69], [8.19, 0.98, 29.14], [7.94, 3.4, 28.25], [0.48, 0.31, 26.7], [9.03, 2.63, 25.91], [8.93, 5.22, 36.5], [2.0, 6.45, 35.51], [1.03, 4.61, 34.01], [9.91, 7.06, 33.11], [8.93, 5.22, 31.57], [2.02, 6.44, 30.72], [0.96, 4.58, 29.1], [9.8, 6.93, 28.39], [1.96, 4.03, 26.64], [2.01, 6.64, 26.13], [1.78, 8.9, 36.5], [3.95, 10.12, 35.51], [2.98, 8.28, 34.01], [2.76, 10.73, 33.11], [1.79, 8.89, 31.57], [3.94, 10.13, 30.74], [2.88, 8.25, 28.92], [2.81, 10.78, 28.35], [4.28, 6.88, 24.62], [3.45, 8.93, 26.46], [3.73, 12.57, 36.5], [5.9, 13.79, 35.51], [4.93, 11.96, 34.01], [4.71, 14.41, 33.11], [3.74, 12.57, 31.57], [5.94, 13.81, 30.73], [4.91, 12.02, 29.12], [4.82, 14.45, 28.42], [6.01, 11.31, 26.71], [5.98, 13.83, 25.92], [5.68, 16.24, 36.5], [4.82, 0.32, 35.51], [6.88, 15.63, 34.01], [3.63, 0.93, 33.11], [5.69, 16.24, 31.57], [4.79, 0.32, 30.68], [6.95, 15.61, 29.11], [3.59, 0.89, 28.21], [8.43, 14.85, 26.64], [4.92, 0.4, 25.77], [4.6, 2.77, 36.5], [6.76, 4.0, 35.51], [5.8, 2.16, 34.01], [5.58, 4.61, 33.11], [4.6, 2.77, 31.57], [6.77, 3.98, 30.68], [5.77, 2.14, 29.18], [5.52, 4.52, 28.3], [6.94, 1.56, 26.91], [6.59, 3.76, 25.84], [6.55, 6.45, 36.5], [8.71, 7.67, 35.51], [7.75, 5.83, 34.01], [7.52, 8.28, 33.11], [6.55, 6.44, 31.57], [8.71, 7.65, 30.73], [7.68, 5.78, 29.08], [7.43, 8.2, 28.41], [8.74, 5.35, 25.69], [8.74, 8.01, 26.15], [0.27, 0.32, 36.5], [2.43, 1.55, 35.51], [4.5, 16.85, 34.01], [1.25, 2.16, 33.11], [0.27, 0.32, 31.57], [2.44, 1.55, 30.68], [4.55, 16.86, 29.16], [1.23, 2.14, 28.29], [5.92, 16.22, 26.61], [2.44, 1.66, 25.77], [2.22, 4.0, 36.5], [4.38, 5.22, 35.51], [3.42, 3.38, 34.01], [3.19, 5.83, 33.11], [2.22, 3.99, 31.57], [4.39, 5.2, 30.7], [3.34, 3.35, 29.12], [3.14, 5.73, 28.36], [4.53, 2.68, 26.82], [4.17, 5.0, 25.99], [4.16, 7.67, 36.5], [6.33, 8.9, 35.51], [5.36, 7.06, 34.01], [5.14, 9.51, 33.11], [4.17, 7.67, 31.57], [6.33, 8.9, 30.75], [5.23, 7.06, 29.03], [5.16, 9.55, 28.44], [6.38, 6.3, 26.72], [6.11, 8.72, 26.09]], "largest_force_eV_per_A": 0.062}, "notes_on_the_results": {"warnings": ["The joined cell has rearranged, moving an atom of Li in LiPd by 2.3 Å, and another search could end elsewhere.", "The crystals have begun to react or mix, and the values include that. These atoms have lost at least half of their shortest bonds to their own crystal, and are bonded to the other: 1 Li of LiPd (from Pd to O).", "Alone, the slab of LiPd has rearranged, moving an atom of Li by 2.2 Å, much as in the joined cell. Its bare levels are that slab's, and the work is measured against it."]}, "run_times": ["structure search with the learned potential PET-MAD and D3 (340 atoms): 1,209 s on 16 vCPUs (AMD EPYC).", "r²SCAN+rVV10 potentials and edges of a bulk crystal in our DFT code (40 atoms): 13 s on 16 vCPUs (Intel Xeon).", "HSE06 band edges of a bulk crystal in our DFT code (40 atoms): 229 s on 60 vCPUs (Intel Xeon).", "r²SCAN+rVV10 relaxation of a slab in our DFT code, 6 runs (140 to 340 atoms): 223 to 3,996 s each on 16 vCPUs (AMD EPYC).", "r²SCAN+rVV10 single point of a slab in our DFT code, 2 runs (340 atoms): 548 to 571 s each on 60 vCPUs (AMD EPYC, Intel Xeon).", "r²SCAN+rVV10 single point of a slab in our DFT code, 3 runs (140 to 200 atoms): 207 to 316 s each on 16 vCPUs (AMD EPYC, Intel Xeon)."]}